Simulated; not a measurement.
{"formula": "Ba3Ga10GeO20", "space_group": "C2/m", "property": "effective masses", "method": {"name": "r²SCAN without spin–orbit coupling or phonons, as the bare bands' conductivity masses, averaged over each edge's carriers at 300 K", "program": "The DFT code and BoltzTraP2 26.3.1", "known_error": "We have no test on bands as narrow as its holes', whose masses depend strongly on the functional, and whose real carriers often hop as small polarons, while in our tests the electrons' masses of 12 semiconductors were 8% off HSE06's."}, "notes": ["A carrier's mass is the harmonic mean over directions.", "The distance to the next band is the least at one k-point, among the states within 0.1 eV of the edge.", "Coordinates of k are in the reciprocal axes of the conventional cell.", "The remaining notes are on the crystal's structure and ground state.", "The gap in r²SCAN is typically 20 to 30% too narrow, by our tests."], "structure": {"cell": {"a": 15.949, "b": 11.693, "c": 5.088, "beta": 107.54}, "sites": [["Ba", "2a", 0, 0, 0], ["Ba", "4i", 0.281, 0, 0.2581], ["Ga", "4h", 0, 0.367, 0.5], ["Ga", "8j", 0.1371, 0.289, 0.1662], ["Ga", "8j", 0.1458, 0.1382, 0.6607], ["Ge", "2b", 0, 0.5, 0], ["O", "4i", 0.098, 0, 0.5259], ["O", "4i", 0.4375, 0, 0.625], ["O", "8j", 0.0696, 0.3851, 0.8954], ["O", "8j", 0.0843, 0.2567, 0.4394], ["O", "8j", 0.1408, 0.1473, 0.0165], ["O", "8j", 0.2388, 0.3653, 0.3264]], "relaxed_in": "r²SCAN", "starting_structure": "a guess, made by putting other elements into another crystal's structure, and relaxing or resizing it with learned potentials"}, "values": {"electron_mass_mₑ": 0.34, "electron_masses_by_direction_mₑ": {"along b": 0.33, "at 8° from the normal to the ab plane": 0.34, "at 8° from a": 0.35}, "electron_density_of_states_mass_mₑ": 0.33, "effective_density_of_conduction_states_at_300_K_per_cm3": 4.8e+18, "conduction_bottom_at": "Γ", "distance_to_the_next_conduction_band_eV": 2.01, "hole_mass_mₑ": 5.1, "hole_masses_by_direction_mₑ": {"along b": 1.9, "at 18° from [10−1]": 27, "at 34° from the normal to the ab plane": 29}, "hole_density_of_states_mass_mₑ": 7.7, "effective_density_of_valence_states_at_300_K_per_cm3": 5.4e+20, "valence_top_at": "zone-boundary point k = (1, 0, −0.5)", "distance_to_the_next_valence_band_eV": 0.02}, "ground_state": {"method": "r²SCAN", "program": "dft", "energy_above_hull_meV_per_atom": 0, "magnetic_order": "none"}, "run_times": {"this_property": ["r²SCAN single point with band energies, 6 runs (34 atoms, 24 k-points): from 16 s (bands at 42 k-points) to 91 s (bands at 320 k-points) on 16 vCPUs (AMD EPYC), summing to 4.4 min.", "r²SCAN single point with band energies (34 atoms, 24 k-points, bands at 1 k-point): 21 s on 4 vCPUs (AMD EPYC).", "BoltzTraP2, band interpolation and Boltzmann transport (34 atoms, 10 bands, 634 irreducible k-points): 25 s on 4 vCPUs (AMD EPYC).", "Together these used 73 vCPU-minutes."]}}